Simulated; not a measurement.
{"formula": "Sr3Cu2", "space_group": "R-3", "property": "Bader charges", "method": {"name": "r²SCAN, with Bader's analysis of the density", "program": "our DFT code", "known_error": "In our tests on over 100 crystals, our DFT code's and VASP's mean charges of an element differed by 0.01 e in the median, and by about 0.3 e at most, in perchlorates, where our DFT code's match a calculation with all the electrons."}, "notes": ["Sites are numbered by element in the order of the structure's list, and are given only where an element's atoms differ by 0.05 e or more.", "A Bader charge is not an oxidation state: in a salt it's usually smaller, and in an alloy it also counts how the atoms share the space.", "Our own script averages the atoms' charges, and gives any maximum of the density on a bond between two like atoms of a non-metal or metalloid to those atoms.", "Electrons between the atoms, as in an electride, count as an atom's unless the density has a maximum there."], "values": {"mean_charges_e": {"Sr": 1.04, "Cu": -1.57}, "charges_of_unlike_sites_e": {"Sr1": 1.13, "Sr2": 0.94, "Sr3": 1.06}, "mean_basin_volumes_Å3": {"Sr": 28.8, "Cu": 40.2}}, "structure": {"cell": {"a": 9.898, "c": 17.693}, "sites": [["Sr", "3a", 0, 0, 0], ["Sr", "6c", 0, 0, 0.2104], ["Sr", "18f", 0.0328, 0.2695, 0.5941], ["Cu", "18f", 0.0288, 0.5847, 0.5552]], "relaxed_in": "r²SCAN", "starting_structure": "a guess, made by putting other elements into a known structure and scaling its cell"}, "ground_state": {"method": "r²SCAN", "program": "our DFT code", "energy_above_hull_meV_per_atom": 60, "magnetic_order": "none"}, "run_times": {"this_property": ["Our DFT code, r²SCAN single point with Bader charges (15 atoms, 175 k-points): 17 s on 16 vCPUs (Intel Xeon)."]}}